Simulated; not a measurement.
{"property": "wetting of a surface by a metal: the energies of its first pseudomorphic layers", "metal": "V", "substrate": "Pd(111)", "series": ["Whole layers on Pd(111), by the metal", "Whole layers of V, by the substrate"], "slab": "The slab was cut from the bulk crystal, and its lowest 2 atoms are held. Its cell has 8 atoms.", "method": "Plane-wave PAW DFT, with a dipole correction, a 17×17 k-mesh and 0.15 eV of Gaussian smearing, from which the energies are extrapolated to none. r²SCAN+rVV10 (cutoff 450 eV) chose the structures. PBEsol (420 eV), rev-vdW-DF2 (420 eV) and RPBE (420 eV) relaxed those again wherever they give a value, with no wider search. Each of these has its own lattice constant. In the DFT code each final energy had a search for lower electronic states with collinear spins, which doesn't try every magnetic order. There is no spin–orbit, zero-point or thermal term, and no vibrations were calculated. The free atom is in each method's lowest state, which needn't be the real atom's.", "search": "Each layer has one atom in the face's smallest cell. It was relaxed from each deep hollow of the best stack so far. Each method then relaxed the best again from a shifted start with no symmetry, while the other places may be saddles. The buried layer began as the first, with its atom and the substrate's top one swapped. The face's smallest cell allows nothing with a longer period, such as a slightly denser or looser layer, a dislocation, a ripple, or an alloy or antiferromagnetic order within a layer, any of which could lie lower. The clean face is unreconstructed too, which favours wetting where the real one reconstructs.", "definitions": "A layer's energy is the best stack's with it less the best without it, for each atom, over the unstrained bulk metal. If the first is negative, a whole layer is lower than large islands on this bare surface, so the metal wets it in equilibrium. If it's positive, this pseudomorphic layer alone doesn't wet.", "known_errors": "This method missed our own mark against measurements. In r²SCAN+rVV10 the first layer's sign gave the observed growth in 29 of 35 pairs, and wrongly said 'wets' in 1 and 'does not wet' in 5, while guessing that metals alone are wetted gets 29. Most of the latter misses are cobalt's. Real growth needn't be in equilibrium, and no nitride or carbide was among those pairs. On twelve of their own faces, metals' layers, which should be zero, were within 0.04 eV of it (about 1% of their cohesive energies). The smallest cell can hold a layer that isn't stable. Growing a stack layer by layer can miss a lower one. ", "doubts": ["Some of these results are doubtful; see the notes after them."], "layers'_energies_over_the_bulk_metal_eV": {"layer 1": {"r²SCAN+rVV10": 0.32, "PBEsol": 0.31, "rev-vdW-DF2": 0.33, "RPBE": 0.41}, "layer 2": {"r²SCAN+rVV10": -0.25, "PBEsol": -0.21, "rev-vdW-DF2": -0.22, "RPBE": -0.21}, "layer 3": {"r²SCAN+rVV10": 0.09, "PBEsol": 0.08, "rev-vdW-DF2": 0.08, "RPBE": 0.08}}, "agreement_on_the_sign": {"layer 1": "all 4 methods agree", "layer 2": "all 4 methods agree", "layer 3": "all 4 methods agree"}, "first_layer's_change_of_the_surface_energy_J_per_m2": {"r²SCAN+rVV10": 0.78, "PBEsol": 0.77, "rev-vdW-DF2": 0.8, "RPBE": 0.96}, "first_layer's_binding_against_free_atoms_eV": {"r²SCAN+rVV10": 4.59, "PBEsol": 5.66, "rev-vdW-DF2": 5.23, "RPBE": 4.42}, "first_layer_buried_under_the_substrate's_top_layer_over_lying_on_it_eV": {"r²SCAN+rVV10": -1.11, "PBEsol": -1.18, "rev-vdW-DF2": -1.16, "RPBE": -1.17}, "free_atom's_unpaired_electrons": {"r²SCAN+rVV10": 5.0, "PBEsol": 5.0, "rev-vdW-DF2": 5.0, "RPBE": 5.0}, "bulk_metal_cohesive_energy_eV": {"r²SCAN+rVV10": 4.91, "PBEsol": 5.97, "rev-vdW-DF2": 5.56, "RPBE": 4.83}, "in_r²SCAN+rVV10": {"surface_cell_ang": [[2.751, 0.0], [1.375, 2.382]], "bulk_metal": "bcc, with a = 2.975 Å", "principal_strains_of_the_layers_percent": {"against its own bcc (110)": [13.2, -7.5], "against fcc (111) at the same volume per atom": [3.8, 3.8]}, "clean_slab": {"work_function_eV": 5.26}, "with 1 layer": {"neighbours_beneath_from_the_first_layer_up": ["3 Pd at 2.59 Å, and straight above Pd at a depth of 6.62 Å"], "top_layer's_other_places_over_this_one_eV": {"3 Pd at 2.59 Å, and straight above Pd at a depth of 4.35 Å": 0.01}, "bader_charges_from_the_first_layer_up_e": [0.44], "Hirshfeld_moments_from_the_first_layer_up_muB": [-1.59], "top_layer's_d_band_centre_within_-10_to_8_eV_of_the_Fermi_level_eV": 0.35, "work_function_eV": 4.5, "atoms_ang": ["Pd 1.376 0.794 2.000", "Pd 2.751 1.588 4.246", "Pd 0.000 0.000 6.486", "Pd 1.376 0.794 8.734", "Pd 2.751 1.588 10.982", "Pd 0.000 0.000 13.236", "Pd 1.375 0.794 15.503", "Pd 2.751 1.588 17.816", "V 4.126 2.382 19.860"]}, "with 2 layers": {"neighbours_beneath_from_the_first_layer_up": ["2 Pd at 2.61 Å and 1 Pd at 2.62 Å, and straight above Pd at a depth of 6.66 Å", "2 V at 2.38 Å"], "bader_charges_from_the_first_layer_up_e": [0.48, -0.04], "Hirshfeld_moments_from_the_first_layer_up_muB": [-0.27, 1.6], "top_layer's_d_band_centre_within_-10_to_8_eV_of_the_Fermi_level_eV": 0.67, "work_function_eV": 3.98, "atoms_ang": ["Pd 1.376 0.794 2.000", "Pd 2.751 1.588 4.246", "Pd 0.000 0.000 6.486", "Pd 1.376 0.795 8.734", "Pd 2.752 1.590 10.983", "Pd 0.001 0.005 13.236", "Pd 1.377 0.802 15.502", "Pd 2.753 1.586 17.821", "V 4.128 2.374 19.894", "V 5.504 2.388 21.836"]}, "with 3 layers": {"neighbours_beneath_from_the_first_layer_up": ["2 Pd at 2.60 Å and 1 Pd at 2.61 Å, and straight above Pd at a depth of 6.65 Å", "2 V at 2.48 Å", "2 V at 2.39 Å, and straight above V at a depth of 4.02 Å"], "bader_charges_from_the_first_layer_up_e": [0.39, 0.15, -0.09], "Hirshfeld_moments_from_the_first_layer_up_muB": [-0.06, 0.21, -1.43], "top_layer's_d_band_centre_within_-10_to_8_eV_of_the_Fermi_level_eV": 0.7, "work_function_eV": 4.27, "atoms_ang": ["Pd 1.376 0.794 2.000", "Pd 2.751 1.588 4.246", "Pd 0.001 0.001 6.486", "Pd 1.378 0.795 8.734", "Pd 2.755 1.590 10.983", "Pd 0.005 0.003 13.236", "Pd 1.382 0.800 15.504", "Pd 2.758 1.598 17.826", "V 4.134 2.380 19.890", "V 5.510 2.410 21.955", "V 6.885 2.428 23.914"]}, "with the buried layer": {"top_atoms_ang": ["Pd 0.000 0.000 13.252", "Pd 1.375 0.794 15.564", "V 2.751 1.588 17.627", "Pd 5.502 3.177 19.674"]}}, "notes_on_the_results": {"doubts": ["The program questioned the state or energy of the free atom in PBEsol (fractionally_occupied_shell) and the free atom in rev-vdW-DF2 (fractionally_occupied_shell).", "The clean slab is magnetic in r²SCAN+rVV10 and RPBE, which may be an artefact, and the energies there include whatever of that magnetism the metal quenches."]}, "run_times": ["r²SCAN+rVV10 relaxation of a bulk metal in the DFT code, 2 runs (1 atoms): 9 to 10 s each on 8 vCPUs (AMD EPYC).", "r²SCAN+rVV10 relaxation of a clean slab (8 atoms): 162 s on 16 vCPUs (AMD EPYC).", "r²SCAN+rVV10 relaxation of whole layers, with the search for lower states, in the DFT code, 7 runs (9 to 11 atoms): 466 to 1,344 s each on 8 vCPUs (AMD EPYC).", "r²SCAN+rVV10 relaxation of whole layers from a shifted start, with no symmetry, in the DFT code, 4 runs (9 to 11 atoms): 121 to 317 s each on 8 vCPUs (AMD EPYC).", "PBEsol relaxation of a bulk metal in the DFT code, 2 runs (1 atoms): 7 to 11 s each on 8 vCPUs (AMD EPYC).", "PBEsol relaxation of a clean slab (8 atoms): 14 s on 16 vCPUs (AMD EPYC).", "PBEsol relaxation of whole layers, with the search for lower states, in the DFT code, 4 runs (9 to 11 atoms): 225 to 429 s each on 8 vCPUs (AMD EPYC).", "PBEsol relaxation of whole layers from a shifted start, with no symmetry, in the DFT code, 4 runs (9 to 11 atoms): 65 to 184 s each on 8 vCPUs (AMD EPYC).", "rev-vdW-DF2 relaxation of a bulk metal in the DFT code, 2 runs (1 atoms): 9 to 11 s each on 8 vCPUs (AMD EPYC).", "rev-vdW-DF2 relaxation of a clean slab (8 atoms): 10 s on 16 vCPUs (AMD EPYC).", "rev-vdW-DF2 relaxation of whole layers, with the search for lower states, in the DFT code, 4 runs (9 to 11 atoms): 520 to 890 s each on 8 vCPUs (AMD EPYC).", "rev-vdW-DF2 relaxation of whole layers from a shifted start, with no symmetry, in the DFT code, 4 runs (9 to 11 atoms): 190 to 311 s each on 8 vCPUs (AMD EPYC).", "RPBE relaxation of a bulk metal in the DFT code, 2 runs (1 atoms): 10 to 12 s each on 8 vCPUs (AMD EPYC).", "RPBE relaxation of a clean slab (8 atoms): 8 s on 16 vCPUs (AMD EPYC).", "RPBE relaxation of whole layers, with the search for lower states, in the DFT code, 4 runs (9 to 11 atoms): 285 to 474 s each on 8 vCPUs (AMD EPYC).", "RPBE relaxation of whole layers from a shifted start, with no symmetry, in the DFT code, 4 runs (9 to 11 atoms): 118 to 219 s each on 8 vCPUs (AMD EPYC).", "r²SCAN+rVV10 single point of a clean slab, with the search for lower states, in the DFT code (8 atoms): 124 s on 16 vCPUs (AMD EPYC).", "r²SCAN+rVV10 states of a free atom in the DFT code (1 atoms): 68 s on 8 vCPUs (AMD EPYC).", "PBEsol single point of a clean slab, with the search for lower states, in the DFT code (8 atoms): 56 s on 16 vCPUs (AMD EPYC).", "PBEsol states of a free atom in the DFT code (1 atoms): 22 s on 8 vCPUs (AMD EPYC).", "rev-vdW-DF2 single point of a clean slab, with the search for lower states, in the DFT code (8 atoms): 54 s on 16 vCPUs (AMD EPYC).", "rev-vdW-DF2 states of a free atom in the DFT code (1 atoms): 48 s on 8 vCPUs (AMD EPYC).", "RPBE single point of a clean slab, with the search for lower states, in the DFT code (8 atoms): 65 s on 16 vCPUs (AMD EPYC).", "RPBE states of a free atom in the DFT code (1 atoms): 31 s on 8 vCPUs (AMD EPYC)."]}